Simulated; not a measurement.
{"material": "C2/m NbAs₂(001) on Pnma Sb₂S₃(100)", "family": "metals on semiconductors and insulators", "design": {"substrate": "Sb2S3", "film": "NbAs2", "fit": 1}, "method": "One abrupt interface between two stoichiometric slabs in vacuum, at 0 K, with the film strained to the substrate. Indices are on the axes of each space group's standard setting. Each crystal was relaxed beforehand in r²SCAN+rVV10 in VASP. The learned potential PET-MAD ranked its faces and endings, and with D3 chose the arrangement, and but for magnetic metals and some other magnets set the film's thinning and inner displacements and each slab's far face, which DFT holds as they are. r²SCAN+rVV10 in our DFT code (PAW, 480 eV, dipole correction) relaxed up to 6 Å on each side of the interface, and the same atoms of each slab alone, for up to three pairs of endings. The values are those of the pair with the highest work of separation less the cost of its two cuts, which is the potential's less what the bare slabs gain in DFT. Band edges are those of the unstrained bulk crystals in HSE06, plus any spin–orbit shift from r²SCAN in VASP, lined up by the atoms' potentials in each slab's middle, and followed to the interface along any field there.", "check_against_measurements": {"summary": "The barriers were compared with published measurements on 249 pairs, whatever face was measured and with a pair's two barriers related by its measured gap, and were 0.45 eV off for electrons and 0.53 for holes (root mean square), with the largest misses on wide gaps. Their differences between two substrates under one metal beat predicting none, though for electrons only narrowly without the gaps of over 5 eV, but those between two metals on one substrate didn't: they were 0.44 eV off against 0.38, though 70% of those measured at 0.2 eV or more had the right sign. The works were compared with those of 62 pairs, mostly from liquid drops on ceramics or glass and then raised by 28% (the median by which the solid metals' calculated surface energies exceed their liquids' measured surface tensions), and were 0.76 J/m² too high on average, most of all on nitrides, SiC and diamond, and their differences were worse than predicting none (1.04 against 0.54 J/m²). The dipole is unchecked. Where two metals' barriers were calculated to differ by 0.65 eV or more, the measured difference was typically a third of that, so a ranking of metals is the calculation's, and may not hold in real contacts. The 25 electron barriers that were calculated at 0.6 eV or less, with 1.5 eV or more for holes, were 0.5 eV too low on average. About a fifth of the library was added after this comparison: most of its magnets, ordered alloys and semimetals, every crystal of over 24 atoms, and those with Pr, Nd or a noble gas. Eleven electron barriers with those metals, seven of them Cr's, were then 0.77 eV off, or 0.43 without Cr on BN, which was 2.2 eV too low. Three more were stopped unfinished.", "properties": {"electron barrier": {"bar": "missed, with an error in a change of substrate of 0.63 eV, against a bar of 0.40 and 1.31 for predicting no change", "least_change_taken_as_resolved": "0.65 eV"}, "hole barrier": {"bar": "missed, with an error in a change of substrate of 0.80 eV, against a bar of 0.40 and 1.71 for predicting no change", "least_change_taken_as_resolved": "0.8 eV"}}, "failed": {"a barrier's change between two metals on one substrate": "an error of 0.44 eV, against a bar of 0.40 and 0.38 for predicting no change", "work of separation": "an error in a change of 1.04 J/m², against a bar of 0.45 and 0.54 for predicting no change"}}, "known_limit": "Against measurements of liquid metals on crystals with a gap, this method's works of separation did worse than predicting no change. They are those of ideal, clean faces, and can be many times the measured ones, above all on diamond, SiC and nitrides.", "warnings": ["Nothing tests how far the two crystals would react in time, or whether this interface could be grown. Other faces, endings or oxygen contents can give very different values."], "caution": "Some of these results are doubtful; see the notes after them.", "substrate": {"formula": "Sb2S3", "space_group": "Pnma", "lattice_lengths_A": [11.443, 3.839, 11.22], "face": "(100)", "cells_in_the_ending": 1, "outer_planes_before_relaxing": "S, SbS at 0.8 Å, SbS at 1.9 Å, SbS at 2.8 Å", "on_the_relaxed_bare_face": "each element's outermost atom lies at a depth of 0.0 Å for S and 0.7 Å for Sb", "hse06_gap_eV": 1.78, "r2scan_rvv10_gap_without_spin_orbit_coupling_eV": 1.47, "spin_orbit_coupling_included": true, "bare_ionisation_energy_eV": 5.78, "bare_electron_affinity_eV": 4.0}, "film": {"formula": "NbAs2", "space_group": "C2/m", "lattice_lengths_A": [9.362, 3.405, 7.82], "face": "(001)", "cells_in_the_ending": 1, "outer_planes_before_relaxing": "Nb, As at 0.6 Å, As at 2.1 Å, Nb at 2.7 Å", "on_the_relaxed_bare_face": "each element's outermost atom lies at a depth of 0.0 Å for As and 0.3 Å for Nb", "note": "The lattice lengths are the unstrained crystal's, and the bare levels the strained film's.", "bare_work_function_eV": 3.99}, "fit": "8 cells of NbAs₂(001) on 3 of Sb₂S₃(100), with [120] along [010], in 129.2 Å² and 216 atoms; the film is strained by +2.5% and −1.1% in the plane and −0.4% along its normal", "values": {"electron_barrier_eV": 0.71, "hole_barrier_eV": 1.07, "work_of_separation_J_per_m2": 1.86, "shortest_distance_across_A": 2.37, "interface_dipole_eV": -0.72}, "standard_errors": {}, "definitions": {"electron_barrier_eV": "The substrate's conduction edge less the Fermi level.", "hole_barrier_eV": "The Fermi level less the substrate's valence edge.", "work_of_separation_J_per_m2": "The energy to part the interface into two relaxed slabs, with the film still strained.", "shortest_distance_across_A": "The shortest distance between an atom of the substrate and one of the film.", "interface_dipole_eV": "How far joining raises the film's levels against the substrate's, from where a common vacuum level puts them."}, "search": ["the learned potential PET-MAD, with D3's dispersion, relaxed 48 placings of 3 pairs of endings, and has a work of separation of 1.92 J/m² for this one", "Sb₂S₃ ends, before relaxing and in one cell of its face, in S, SbS at 0.8 Å, SbS at 1.9 Å, SbS at 2.8 Å", "NbAs₂ ends, before relaxing and in one cell of its face, in Nb, As at 0.6 Å, As at 2.1 Å, Nb at 2.7 Å"], "other_endings": [], "bonding": "shortest distance across 2.37 Å (Nb–S, the film's atom first); contacts within 1.17 times their covalent radii and 0.7 Å of both atoms' shortest: Nb–S 8.5 per nm² at 2.37–2.59 Å, Nb–Sb 5.4 per nm² at 2.73–3.13 Å, As–Sb 1.5 per nm² at 2.76–2.98 Å", "structure": {"cell_A": [[-11.517, 0.0, 0.0], [-3.839, -11.22, 0.0], [0.0, 0.0, 50.4]], "symbols": "S Sb S S Sb Sb S S Sb S S Sb S S Sb Sb S S Sb S S Sb S S Sb Sb S S Sb S S Sb S S Sb Sb S S Sb S S Sb S S Sb Sb S S Sb S S Sb S S Sb Sb S S Sb S S Sb S S Sb Sb S S Sb S S Sb S S Sb Sb S S Sb S S Sb S S Sb Sb S S Sb S S Sb S S Sb Sb S S Sb S S Sb S S Sb Sb S S Sb S S Sb S S Sb Sb S S Sb S As As Nb As As Nb As As Nb As As Nb As As Nb As As Nb As As Nb As As Nb As As Nb As As Nb As As Nb As As Nb As As Nb As As Nb As As Nb As As Nb As As Nb As As Nb As As Nb As As Nb As As Nb As As Nb As As Nb As As Nb As As Nb As As Nb As As Nb As As Nb As As Nb As As Nb As As Nb As As Nb", "substrate_atoms": 120, "positions_from_the_learned_potential_A": [[-10.57, -9.14, 7.47], [-8.65, -10.79, 8.16], [-8.65, -6.27, 8.21], [-10.56, -1.45, 9.29], [-10.56, -7.39, 9.4], [-8.64, -3.62, 10.15], [-8.64, -9.91, 10.43], [-10.56, -4.97, 11.18], [-10.57, -0.42, 11.52], [-8.64, -2.2, 12.2], [-10.56, -7.75, 13.2], [-8.64, -6.0, 13.85], [-8.64, -10.54, 14.13], [-10.56, -4.24, 14.97], [-10.56, -9.27, 15.22], [-8.64, -1.95, 15.88], [-8.64, -6.98, 16.12], [-10.56, -0.68, 16.97], [-10.56, -5.22, 17.24], [-8.64, -3.47, 17.89], [-10.56, -9.08, 18.92], [-8.64, -10.83, 19.58], [-8.64, -6.29, 19.85], [-10.56, -1.37, 20.7], [-10.56, -7.56, 20.94], [-8.64, -3.66, 21.6], [-8.64, -9.85, 21.84], [-10.56, -4.93, 22.69], [-10.56, -0.39, 22.96], [-8.64, -2.14, 23.61], [-10.51, -7.73, 24.74], [-8.79, -5.88, 25.45], [-8.61, -10.63, 25.66], [-10.77, -4.37, 26.65], [-10.8, -9.06, 26.79], [-10.05, -0.94, 28.62], [-8.52, -7.07, 27.67], [-13.85, -9.17, 29.44], [-10.69, -4.89, 29.08], [-8.86, -3.21, 28.93], [-6.73, -9.14, 7.47], [-4.81, -10.79, 8.16], [-4.81, -6.27, 8.21], [-6.72, -1.45, 9.29], [-6.73, -7.39, 9.4], [-4.8, -3.62, 10.15], [-4.8, -9.91, 10.43], [-6.72, -4.97, 11.18], [-6.73, -0.42, 11.52], [-4.8, -2.2, 12.2], [-6.72, -7.75, 13.2], [-4.8, -6.0, 13.85], [-4.8, -10.54, 14.13], [-6.72, -4.24, 14.97], [-6.72, -9.27, 15.22], [-4.8, -1.95, 15.88], [-4.8, -6.98, 16.12], [-6.72, -0.68, 16.97], [-6.72, -5.22, 17.24], [-4.8, -3.47, 17.89], [-6.72, -9.08, 18.92], [-4.8, -10.83, 19.58], [-4.8, -6.29, 19.85], [-6.72, -1.37, 20.7], [-6.72, -7.56, 20.94], [-4.8, -3.66, 21.6], [-4.8, -9.85, 21.84], [-6.72, -4.93, 22.69], [-6.72, -0.39, 22.96], [-4.8, -2.14, 23.61], [-6.84, -7.7, 24.52], [-4.93, -6.02, 25.09], [-4.86, -10.63, 25.59], [-6.64, -4.3, 26.44], [-6.66, -9.17, 26.54], [-4.74, -1.06, 27.55], [-4.83, -7.18, 27.36], [-7.73, -0.42, 29.41], [-6.56, -5.66, 28.4], [-5.6, -3.14, 29.63], [-14.4, -9.14, 7.47], [-12.48, -10.79, 8.16], [-12.48, -6.27, 8.21], [-2.88, -1.45, 9.29], [-2.89, -7.39, 9.4], [-12.48, -3.62, 10.15], [-12.48, -9.91, 10.43], [-2.88, -4.97, 11.18], [-2.89, -0.42, 11.52], [-0.97, -2.2, 12.2], [-2.88, -7.75, 13.2], [-12.48, -6.0, 13.85], [-12.48, -10.54, 14.13], [-2.88, -4.24, 14.97], [-14.4, -9.27, 15.22], [-0.96, -1.95, 15.88], [-12.48, -6.98, 16.12], [-2.88, -0.68, 16.97], [-2.88, -5.22, 17.24], [-12.48, -3.47, 17.89], [-14.4, -9.08, 18.92], [-12.48, -10.83, 19.58], [-12.48, -6.29, 19.85], [-2.88, -1.37, 20.7], [-2.88, -7.56, 20.94], [-12.48, -3.66, 21.6], [-12.48, -9.85, 21.84], [-2.88, -4.93, 22.69], [-2.88, -0.39, 22.96], [-0.96, -2.14, 23.61], [-2.95, -7.74, 24.46], [-12.59, -5.88, 25.43], [-12.45, -10.56, 25.7], [-2.99, -4.53, 26.73], [-14.42, -9.18, 26.46], [-2.13, -2.23, 26.8], [-12.56, -7.25, 27.48], [-7.42, -10.7, 29.23], [-3.02, -5.56, 29.65], [-1.33, -2.05, 29.3], [-5.93, -7.55, 42.93], [-6.37, -9.92, 42.49], [-6.68, -8.07, 40.45], [-8.85, -9.69, 39.96], [-6.11, -9.75, 38.39], [-5.4, -7.16, 37.84], [-8.55, -9.45, 35.97], [-6.59, -8.02, 35.58], [-4.94, -8.92, 33.7], [-7.08, -10.56, 33.15], [-6.31, -7.83, 31.43], [-8.45, -9.56, 31.19], [-4.97, -0.54, 42.93], [-5.41, -2.91, 42.49], [-5.72, -1.06, 40.45], [-7.89, -2.68, 39.96], [-5.15, -2.74, 38.39], [-4.44, -0.15, 37.84], [-7.59, -2.44, 35.97], [-5.64, -1.01, 35.61], [-3.97, -1.89, 33.76], [-6.16, -3.53, 33.13], [-5.4, -0.85, 31.77], [-7.54, -2.45, 30.99], [-12.65, -6.15, 42.93], [-13.09, -8.52, 42.49], [-13.4, -6.67, 40.45], [-4.06, -8.29, 39.96], [-12.83, -8.35, 38.39], [-12.12, -5.76, 37.84], [-3.75, -8.05, 35.97], [-13.32, -6.62, 35.6], [-11.64, -7.55, 33.74], [-13.83, -9.13, 33.15], [-13.01, -6.46, 31.69], [-3.67, -8.08, 31.08], [-4.01, -10.35, 42.93], [-0.61, -1.51, 42.49], [-4.76, -10.88, 40.45], [-3.1, -1.28, 39.96], [-11.87, -1.33, 38.39], [-3.48, -9.96, 37.84], [-2.79, -1.04, 35.97], [-4.68, -10.82, 35.59], [-10.7, -0.51, 33.73], [-1.34, -2.14, 33.1], [-4.47, -10.68, 31.68], [-2.81, -1.07, 31.04], [-3.05, -3.34, 42.93], [-3.49, -5.71, 42.49], [-3.8, -3.87, 40.45], [-5.97, -5.49, 39.96], [-3.23, -5.54, 38.39], [-2.52, -2.95, 37.84], [-5.67, -5.25, 35.97], [-3.72, -3.81, 35.59], [-2.03, -4.72, 33.75], [-4.24, -6.32, 33.13], [-3.48, -3.64, 31.76], [-5.58, -5.19, 31.04], [-7.85, -4.74, 42.93], [-8.29, -7.12, 42.49], [-8.6, -5.27, 40.45], [-10.77, -6.89, 39.96], [-8.03, -6.94, 38.39], [-7.32, -4.35, 37.84], [-10.47, -6.65, 35.97], [-8.51, -5.21, 35.57], [-6.83, -6.13, 33.69], [-8.98, -7.74, 33.16], [-8.23, -5.06, 31.62], [-10.4, -6.65, 31.23], [-10.73, -8.95, 42.93], [-7.33, -0.1, 42.49], [-11.48, -9.48, 40.45], [-13.65, -11.1, 39.96], [-10.91, -11.15, 38.39], [-10.2, -8.56, 37.84], [-13.35, -10.86, 35.97], [-11.4, -9.43, 35.61], [-9.74, -10.31, 33.74], [-8.05, -0.73, 33.15], [-11.06, -9.2, 31.52], [-13.28, -10.88, 31.09], [-9.77, -1.94, 42.93], [-10.21, -4.31, 42.49], [-10.52, -2.46, 40.45], [-12.69, -4.08, 39.96], [-9.95, -4.14, 38.39], [-9.24, -1.55, 37.84], [-12.39, -3.84, 35.97], [-10.43, -2.41, 35.59], [-8.76, -3.3, 33.7], [-10.95, -4.89, 33.11], [-10.24, -2.24, 31.7], [-12.48, -3.84, 31.0]], "relaxed_positions_A": [[-10.57, -9.14, 7.47], [-8.65, -10.79, 8.16], [-8.65, -6.27, 8.21], [-10.56, -1.45, 9.29], [-10.56, -7.39, 9.4], [-8.64, -3.62, 10.15], [-8.64, -9.91, 10.43], [-10.56, -4.97, 11.18], [-10.57, -0.42, 11.52], [-8.64, -2.2, 12.2], [-10.56, -7.75, 13.2], [-8.64, -6.0, 13.85], [-8.64, -10.54, 14.13], [-10.56, -4.24, 14.97], [-10.56, -9.27, 15.22], [-8.64, -1.95, 15.88], [-8.64, -6.98, 16.12], [-10.56, -0.68, 16.97], [-10.56, -5.22, 17.24], [-8.64, -3.47, 17.89], [-10.56, -9.08, 18.92], [-8.64, -10.83, 19.58], [-8.64, -6.29, 19.85], [-10.56, -1.37, 20.7], [-10.56, -7.56, 20.94], [-8.64, -3.66, 21.6], [-8.64, -9.85, 21.84], [-10.56, -4.93, 22.69], [-10.56, -0.39, 22.96], [-8.64, -2.14, 23.61], [-10.46, -7.69, 24.76], [-8.76, -5.85, 25.43], [-8.59, -10.62, 25.67], [-10.78, -4.33, 26.65], [-10.82, -9.02, 26.8], [-10.05, -0.97, 28.63], [-8.48, -7.0, 27.64], [-13.87, -9.17, 29.48], [-10.71, -4.98, 29.14], [-8.88, -3.26, 28.98], [-6.73, -9.14, 7.47], [-4.81, -10.79, 8.16], [-4.81, -6.27, 8.21], [-6.72, -1.45, 9.29], [-6.73, -7.39, 9.4], [-4.8, -3.62, 10.15], [-4.8, -9.91, 10.43], [-6.72, -4.97, 11.18], [-6.73, -0.42, 11.52], [-4.8, -2.2, 12.2], [-6.72, -7.75, 13.2], [-4.8, -6.0, 13.85], [-4.8, -10.54, 14.13], [-6.72, -4.24, 14.97], [-6.72, -9.27, 15.22], [-4.8, -1.95, 15.88], [-4.8, -6.98, 16.12], [-6.72, -0.68, 16.97], [-6.72, -5.22, 17.24], [-4.8, -3.47, 17.89], [-6.72, -9.08, 18.92], [-4.8, -10.83, 19.58], [-4.8, -6.29, 19.85], [-6.72, -1.37, 20.7], [-6.72, -7.56, 20.94], [-4.8, -3.66, 21.6], [-4.8, -9.85, 21.84], [-6.72, -4.93, 22.69], [-6.72, -0.39, 22.96], [-4.8, -2.14, 23.61], [-6.83, -7.7, 24.51], [-4.9, -6.06, 25.06], [-4.9, -10.67, 25.58], [-6.56, -4.27, 26.43], [-6.64, -9.18, 26.53], [-4.73, -1.12, 27.48], [-4.76, -7.16, 27.34], [-7.76, -0.43, 29.48], [-6.51, -5.64, 28.37], [-5.6, -3.09, 29.71], [-14.4, -9.14, 7.47], [-12.48, -10.79, 8.16], [-12.48, -6.27, 8.21], [-2.88, -1.45, 9.29], [-2.89, -7.39, 9.4], [-12.48, -3.62, 10.15], [-12.48, -9.91, 10.43], [-2.88, -4.97, 11.18], [-2.89, -0.42, 11.52], [-0.97, -2.2, 12.2], [-2.88, -7.75, 13.2], [-12.48, -6.0, 13.85], [-12.48, -10.54, 14.13], [-2.88, -4.24, 14.97], [-14.4, -9.27, 15.22], [-0.96, -1.95, 15.88], [-12.48, -6.98, 16.12], [-2.88, -0.68, 16.97], [-2.88, -5.22, 17.24], [-12.48, -3.47, 17.89], [-14.4, -9.08, 18.92], [-12.48, -10.83, 19.58], [-12.48, -6.29, 19.85], [-2.88, -1.37, 20.7], [-2.88, -7.56, 20.94], [-12.48, -3.66, 21.6], [-12.48, -9.85, 21.84], [-2.88, -4.93, 22.69], [-2.88, -0.39, 22.96], [-0.96, -2.14, 23.61], [-2.97, -7.77, 24.42], [-12.55, -5.79, 25.45], [-12.39, -10.56, 25.67], [-2.94, -4.47, 26.7], [-14.4, -9.2, 26.42], [-2.03, -2.2, 26.82], [-12.62, -7.25, 27.44], [-7.5, -10.74, 29.25], [-3.12, -5.66, 29.64], [-1.37, -2.09, 29.36], [-5.95, -7.56, 42.98], [-6.39, -9.93, 42.54], [-6.7, -8.09, 40.51], [-8.87, -9.71, 40.02], [-6.13, -9.76, 38.44], [-5.42, -7.17, 37.89], [-8.56, -9.47, 36.03], [-6.6, -8.01, 35.62], [-4.95, -8.93, 33.74], [-7.09, -10.58, 33.19], [-6.31, -7.84, 31.5], [-8.48, -9.61, 31.23], [-4.99, -0.55, 42.98], [-5.43, -2.92, 42.54], [-5.74, -1.08, 40.51], [-7.91, -2.7, 40.02], [-5.17, -2.75, 38.44], [-4.46, -0.16, 37.89], [-7.6, -2.46, 36.03], [-5.64, -0.98, 35.66], [-3.97, -1.9, 33.8], [-6.17, -3.51, 33.19], [-5.44, -0.84, 31.82], [-7.56, -2.44, 31.06], [-12.66, -6.16, 42.98], [-13.11, -8.53, 42.54], [-13.42, -6.69, 40.51], [-4.07, -8.31, 40.02], [-12.85, -8.36, 38.44], [-12.13, -5.77, 37.89], [-3.76, -8.07, 36.03], [-13.31, -6.62, 35.64], [-11.64, -7.59, 33.79], [-13.85, -9.18, 33.2], [-13.05, -6.45, 31.76], [-3.68, -8.11, 31.14], [-4.03, -10.37, 42.98], [-0.63, -1.52, 42.54], [-4.78, -10.89, 40.51], [-3.11, -1.29, 40.02], [-11.89, -1.35, 38.44], [-3.5, -9.98, 37.89], [-2.8, -1.05, 36.03], [-4.69, -10.8, 35.65], [-10.71, -0.52, 33.76], [-1.36, -2.12, 33.14], [-4.51, -10.72, 31.72], [-2.87, -1.14, 31.07], [-3.07, -3.35, 42.98], [-3.51, -5.73, 42.54], [-3.82, -3.88, 40.51], [-5.99, -5.5, 40.02], [-3.25, -5.56, 38.44], [-2.54, -2.97, 37.89], [-5.68, -5.26, 36.03], [-3.72, -3.8, 35.67], [-2.06, -4.69, 33.8], [-4.25, -6.32, 33.16], [-3.52, -3.67, 31.82], [-5.64, -5.15, 31.11], [-7.87, -4.76, 42.98], [-8.31, -7.13, 42.54], [-8.62, -5.28, 40.51], [-10.79, -6.9, 40.02], [-8.05, -6.96, 38.44], [-7.34, -4.37, 37.89], [-10.48, -6.66, 36.03], [-8.51, -5.21, 35.62], [-6.85, -6.11, 33.75], [-9.0, -7.75, 33.2], [-8.26, -5.03, 31.68], [-10.44, -6.57, 31.35], [-10.74, -8.96, 42.98], [-7.35, -0.12, 42.54], [-11.5, -9.49, 40.51], [-13.67, -11.11, 40.02], [-10.93, -11.17, 38.44], [-10.21, -8.58, 37.89], [-13.36, -10.87, 36.03], [-11.4, -9.42, 35.68], [-9.75, -10.29, 33.77], [-8.08, -0.74, 33.2], [-11.06, -9.2, 31.58], [-13.33, -10.92, 31.13], [-9.78, -1.95, 42.98], [-10.23, -4.32, 42.54], [-10.54, -2.48, 40.51], [-12.71, -4.1, 40.02], [-9.97, -4.15, 38.44], [-9.25, -1.56, 37.89], [-12.4, -3.86, 36.03], [-10.44, -2.4, 35.64], [-8.78, -3.3, 33.76], [-10.99, -4.89, 33.22], [-10.26, -2.25, 31.75], [-12.51, -3.85, 31.08]], "largest_force_eV_per_A": 0.049}, "notes_on_the_results": {"warnings": ["NbAs₂ has few states at its Fermi level, which its faces, strain or doping can therefore move, and it's calculated without spin–orbit coupling.", "The joined cell has rearranged, moving an atom of S in Sb₂S₃ by 3.0 Å, and another search could end elsewhere.", "The crystals have begun to react or mix, and the values include that. These atoms have lost at least half of their shortest bonds to their own crystal, and are bonded to the other: 1 S of Sb₂S₃ (from Sb to Nb) and 1 Sb of Sb₂S₃ (from S to As).", "Alone, the slab of NbAs₂ has rearranged, moving an atom of Nb by 1.2 Å. Its bare levels are that slab's, and the work is measured against it."]}, "run_times": ["structure search with the learned potential PET-MAD and D3 (216 atoms): 458 s on 16 vCPUs (Intel Xeon).", "r²SCAN+rVV10 potentials and edges of a bulk crystal in our DFT code (20 atoms): 6 s on 16 vCPUs (AMD EPYC).", "HSE06 band edges of a bulk crystal in our DFT code (20 atoms): 18 s on 16 vCPUs (AMD EPYC).", "r²SCAN+rVV10 relaxation of a slab in our DFT code, 3 runs (96 to 216 atoms): 136 to 1,389 s each on 16 vCPUs (AMD EPYC, Intel Xeon).", "r²SCAN+rVV10 single point of a slab in our DFT code (216 atoms): 721 s on 60 vCPUs (AMD EPYC).", "r²SCAN+rVV10 single point of a slab in our DFT code, 2 runs (96 to 120 atoms): 244 to 317 s each on 16 vCPUs (AMD EPYC)."]}